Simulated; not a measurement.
{"reaction": "Ru(C2H5)Cp(CO)2 + C6H5OH → Ru(OC6H5)(C2H5)(CO)2 + CpH", "site": "C6H5OH stands for a phenolic hydroxyl. The surface is an oxidised carbon mask, or a resist.", "what": "Exchange. It breaks Ru–C and H–O, and makes Ru–O and H–C.", "abbreviations": {"CpH": "cyclopentadiene, C5H6", "Cp": "cyclopentadienyl, C5H5"}, "about": "In area-selective deposition, unwanted growth often starts at a few sites or flaws of the surface that should stay bare. This is one first reaction at such a site, of a precursor, a fragment of one, an inhibitor, a co-reactant or a by-product. The second reactant is a small molecule that stands for one site of a surface, and its other groups only cap the bonds that would go on into the solid. It's free in the gas, so it lacks the solid's stiffness, crowding and neighbouring sites, and a cap that bends round and binds can set a value or a trend. Each molecule is taken as a monomer, though some dimerise, as many of Al's do. The entropies and rates are those of two free molecules, so they don't give a chance of sticking to a surface. The reaction was listed by rule, so the same pair may react faster in another way, and its molecules may never have been made. A complex may be held by a cap, and needn't be the lowest. Formulas show which atoms were joined at the start, and no multiple bonds.", "method": {"program": "PySCF 2.15.1, in Gaussian basis sets with density fitting. Elements beyond Kr have scalar-relativistic core potentials, and lighter ones no relativity.", "search": "The learned potential OrbMol-v2 searched each molecule's shapes, conformers and spins. It sought the path from random guesses with the bonds half made, and by drawing the free molecules together, and followed each saddle down on both sides. Isomers of one complex are taken to interconvert freely.", "structures": "The lowest few forms of each molecule and the lowest path's saddles were relaxed in ωB97X-D3(BJ), in def2-TZVP with def2-SVP on C and H. So were that path's intermediates, and the reactants' complex and the deepest one where the potential binds them by over 34 kJ/mol, in one whole spin. That functional also gave the harmonic vibrations (by finite differences), the dipoles, the Mayer bond orders and the Hirshfeld charges, whose free atoms are spherical, spin-restricted Hartree–Fock ones.", "energies": "Single points on those structures in def2-TZVPD, with no counterpoise correction. ωB97M-V is the main method, and each molecule has the spin that is lowest in it. Open shells are unrestricted, and so is a singlet saddle, pair's complex or molecule with a partly filled d shell, where ωB97X-D3(BJ) finds that lower. Those states were tested for stability only in that functional, from which the others start. The d⁰ molecules of Cr, Ru and Os were tested too, unless a doubt says otherwise, but are taken as open shells only where all four functionals prefer that by 8 kJ/mol or more, since exact exchange favours it. Other singlet molecules are restricted and untested. r²SCAN has no exact exchange, and usually puts barriers too low. Spin–orbit coupling is left out, but for the levels of free O, OH and halogen atoms, which are from separate first-order PBE0 runs in our DFT code.", "thermal_terms": "Ideal gases at 1 bar, of rigid rotors with unscaled harmonic vibrations, each in one conformer. The entropy of modes under about 100 cm⁻¹ is damped by Grimme's formula. All the methods share these terms.", "rates": "Transition-state theory from the free reactants over each saddle, with Eckart's tunnelling. That is in series with their meeting, as hard spheres 5 Å across, and with the products' parting, by detailed balance with such a meeting (or for a single product, with its falling apart at kT/h). They're forward rates, in the limit of high pressure, with any complex in a steady state. An error of 10 kJ/mol changes one eightfold at 300 °C. The shared entropies' error can be tenfold too, and isn't in the spread."}, "known_errors": ["Against measurements on small molecules, ωB97M-V missed three of our five marks. Its reaction enthalpies are off by 7 kJ/mol on average (8%) in 27 cases with no transition metal, which passed, and by 20 (24%) in 14 with one, which missed. Its 16 rates of abstraction are off threefold on average, which passed. Its 12 other rates are off twentyfold, and their changes between like cases by 106%, which missed. The worst are its only two of transition metals: Ti(NMe2)4 with NH3 is ten million times too slow, for no known reason, and Fe(CO)4 with H2, which changes spin, 20,000 times too fast. Its 20 activation energies are off by 7 kJ/mol (42%), which missed. In that order CCSD(T), which lacks that Ti case, is off by 6%, 16%, elevenfold, eightfold and 21%. Four more cases have no calculated rate. Nearly all the rates are of silanes and germanes, and none is of Mo, W, Ru, Rh or Ir, nor of an exchange between centres, a silylation, an addition to an oxo or a transfer of O.", "In 47 random cases with a rate, most of them small, a separate search from other random starts gave one over ten times higher in 1 (2%), by 300,000 times, and over ten times lower in 2.", "DFT refines only the potential's lowest saddle for a stage, unless that fails. ", "No site's model was checked against a measurement on a surface. So a small difference between two sites may be chance."], "molecules": {"Ru(C2H5)Cp(CO)2": {"spin": "singlet", "reacting_bonds": ["Ru–C 2.25 Å, order 0.38; summed over that group's 5 donor atoms, 1.82"], "charges_e": ["Ru +0.33"], "dipole_D": 2.94, "symmetry_number": 1}, "C6H5OH": {"spin": "singlet", "reacting_bonds": ["H–O 0.96 Å, order 0.96"], "dipole_D": 1.35, "symmetry_number": 1}, "Ru(OC6H5)(C2H5)(CO)2": {"spin": "singlet", "reacting_bonds": ["Ru–O 2.06 Å, order 0.50"], "charges_e": ["Ru +0.38"], "dipole_D": 2.91, "symmetry_number": 1}, "CpH": {"spin": "singlet", "reacting_bonds": ["H–C 1.11 Å, order 0.92"], "dipole_D": 0.49, "symmetry_number": 2}}, "reaction_enthalpy_at_298_K_kJ_mol": {"ωB97M-V": 147.4, "PW6B95-D3(BJ)": 142.2, "PBE0-D3(BJ)": 142.5, "r²SCAN-D4": 122.3, "range": "25.1 kJ/mol, 18% of their mean size", "signs": "agree"}, "of_which_zero_point_kJ_mol": -5.7, "reaction_entropy_at_298_K_J_mol_K": -3.7, "ωB97M-V_reaction_free_energy_at_1_bar_kJ_mol": {"100 °C": 148.9, "200 °C": 149.5, "300 °C": 150.2, "400 °C": 151.0}, "paths": [{"whole_spin": "singlet", "tries": 276, "path": "The lowest found. A lower one may exist.", "stages": [{"saddle_between": "the reactants' complex and the products' complex, by descents on the potential, whose saddle is like this one", "imaginary_mode_cm-1": "1034i", "enthalpy_over_the_free_reactants_at_298_K_kJ_mol": {"ωB97M-V": 123.0, "PW6B95-D3(BJ)": 116.1, "PBE0-D3(BJ)": 101.3, "r²SCAN-D4": 84.5, "range": "38.5 kJ/mol, 36% of their mean size", "signs": "agree"}, "of_which_zero_point_kJ_mol": -11.1, "entropy_at_298_K_J_mol_K": -185.5, "parting": ["Ru–C 2.44 Å, order 0.31; summed over that group's 5 donor atoms, 0.75", "H–O 1.31 Å, order 0.31"], "forming": ["Ru–O 2.08 Å, order 0.38", "H–C 1.30 Å, order 0.57"], "charge_on_the_first_reactants_atoms_e": 0.12, "structure_Å": "Ru 0.00 0.00 0.00; C 1.86 -0.70 -0.58; H 2.27 -0.17 -1.45; H 2.55 -0.53 0.27; C 1.73 -2.19 -0.86; H 1.43 -2.75 0.04; H 1.00 -2.40 -1.65; H 2.70 -2.62 -1.19; C -1.44 -2.38 0.71; H -0.92 -3.33 0.53; C -1.75 -1.83 2.02; H -1.89 -2.46 2.90; C -2.52 -0.62 1.75; H -2.93 0.03 2.52; C -2.56 -0.39 0.39; H -3.06 0.44 -0.11; C -1.89 -1.51 -0.27; H -1.90 -1.71 -1.35; C -0.38 0.41 -1.77; O -0.57 0.65 -2.87; C 0.81 1.64 0.17; O 1.32 2.66 0.25; O 0.50 -0.61 1.93; H -0.59 -1.27 2.20; C 0.91 0.25 2.90; C 0.15 1.38 3.25; H -0.77 1.59 2.70; C 0.59 2.24 4.26; H 0.00 3.12 4.52; C 1.78 1.97 4.94; H 2.12 2.64 5.73; C 2.53 0.84 4.60; H 3.47 0.63 5.12; C 2.10 -0.01 3.59; H 2.68 -0.90 3.31"}], "lowest_complexes_found": [{"what": "the reactants' complex", "enthalpy_over_the_free_reactants_at_298_K_kJ_mol": {"ωB97M-V": -29.7, "PW6B95-D3(BJ)": -30.6, "PBE0-D3(BJ)": -29.2, "r²SCAN-D4": -29.8, "range": "1.4 kJ/mol, 5% of their mean size", "signs": "agree"}, "entropy_at_298_K_J_mol_K": -178.3, "parting": ["Ru–C 2.25 Å, order 0.39; summed over that group's 5 donor atoms, 1.84", "H–O 0.97 Å, order 0.95"], "forming": ["Ru–O 4.48 Å, order 0.00", "H–C 4.00 Å, order 0.00"], "charge_on_the_first_reactants_atoms_e": -0.02}]}], "rates": {"°C": [100, 200, 300, 400], "log10_rate_constant_cm3_per_molecule_and_s": {"ωB97M-V": [-33.5, -29.8, -27.4, -25.7], "PW6B95-D3(BJ)": [-32.5, -29.1, -26.8, -25.2], "PBE0-D3(BJ)": [-30.5, -27.4, -25.4, -24.0], "r²SCAN-D4": [-28.1, -25.6, -23.9, -22.7], "range": [5.4, 4.2, 3.5, 3.0]}, "ωB97M-V_log10_chance_per_collision": [-23.9, -20.3, -17.9, -16.3], "ωB97M-V_limited_at_300_°C_by": "a saddle", "ωB97M-V_tunnelling_factor_at_the_highest_saddle": [1.0, 1.0, 1.0, 1.0]}, "doubts": ["Some of these results are doubtful; see the notes after them."], "notes_on_the_results": {"doubts": ["In the product the new group has bent back and binds the metal again (Ru–C 2.33 Å, order 0.16; Ru–C 2.36 Å, order 0.29), which lowers its enthalpy and entropy. A surface may not allow that, unless it's by a neighbouring group of the site itself.", "On the potential the singlet saddle's descent towards the reactants stops in a strained form, about 84 kJ/mol over them. The way between the two wasn't sought, so the barrier may be higher."]}, "run_times": ["search over shapes, conformers and spins, with the learned potential OrbMol-v2, 4 runs (11 to 24 atoms): 20 to 242 s each on 4 vCPUs (AMD EPYC).", "ωB97X-D3(BJ) relaxations and vibrations, and single points in four functionals, in PySCF (22 atoms): 4,046 s on 8 vCPUs (AMD EPYC).", "ωB97X-D3(BJ) relaxations and vibrations, and single points in four functionals, in PySCF, 2 runs (11 to 13 atoms): 154 to 454 s each on 4 vCPUs (AMD EPYC, Intel Xeon).", "ωB97X-D3(BJ) relaxations and vibrations, and single points in four functionals, in PySCF (24 atoms): 5,296 s on 16 vCPUs (AMD EPYC).", "search for a reaction's path, with the learned potential OrbMol-v2, 3 runs (35 atoms): 1,328 to 2,615 s each on 16 vCPUs (AMD EPYC, Intel Xeon).", "ωB97X-D3(BJ) saddle search and vibrations, and single points in four functionals, in PySCF (35 atoms): 5,861 s on 32 vCPUs (AMD EPYC).", "ωB97X-D3(BJ) relaxation of a complex, its vibrations, and single points in four functionals, in PySCF (35 atoms): 11,255 s on 32 vCPUs (AMD EPYC)."]}